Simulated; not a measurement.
{"material": "4H SiC(11-20) on Pnma BeAl₂O₄(101)", "family": "junctions of semiconductors and insulators", "design": {"substrate": "BeAl2O4", "film": "SiC 4H", "fit": 1}, "method": "One abrupt interface between two stoichiometric slabs in vacuum, at 0 K, with the film strained to the substrate. Indices are on the axes of each space group's standard setting. Each crystal was relaxed beforehand in r²SCAN+rVV10 in VASP. The learned potential PET-MAD ranked its faces and endings, and with D3 chose the arrangement, and but for magnetic metals and some other magnets set the film's thinning and inner displacements and each slab's far face, which DFT holds as they are. r²SCAN+rVV10 in our DFT code (PAW, 480 eV, dipole correction) relaxed up to 6 Å on each side of the interface, and the same atoms of each slab alone, for up to three pairs of endings. The values are those of the pair with the highest work of separation less the cost of its two cuts, which is the potential's less what the bare slabs gain in DFT. Band edges are those of the unstrained bulk crystals in HSE06, plus any spin–orbit shift from r²SCAN in VASP, lined up by the atoms' potentials in each slab's middle, and followed to the interface along any field there.", "check_against_measurements": {"summary": "The valence offsets were compared with published measurements on 103 pairs, whatever face was measured, and the conduction offsets on 40, many of them derived from measured gaps. They were 0.91 and 0.93 eV off (root mean square). Half of the valence offsets were within 0.38 eV, but 19 missed by over 1 eV, and the worst by 3.9 eV. Sorted afterwards, those with a face that is said to be made neutral by a partly filled plane, or with a warning of a field, did no better than predicting no change, and those with a gap of over 6 eV were about 1.2 eV off. The work and the dipole are unchecked. About a fifth of the library was added after this comparison: most of its magnets, ordered alloys and semimetals, every crystal of over 24 atoms, and those with Pr, Nd or a noble gas.", "properties": {"valence offset": {"bar": "missed, with a mean error in a change of 0.92 eV, against a bar of 0.35 and 1.76 for predicting no change", "least_change_taken_as_resolved": "0.95 eV"}, "conduction offset": {"bar": "missed, with a mean error in a change of 0.70 eV, against a bar of 0.35 and 1.42 for predicting no change", "least_change_taken_as_resolved": "0.95 eV"}}}, "warnings": ["Only those faces of BeAl₂O₄ that have small cells were tried, so it may have one of lower energy.", "Nothing tests how far the two crystals would react in time, or whether this interface could be grown. Other faces, endings or oxygen contents can give very different values."], "caution": "Some of these results are doubtful; see the notes after them.", "substrate": {"formula": "BeAl2O4", "space_group": "Pnma", "lattice_lengths_A": [9.377, 5.46, 4.415], "face": "(101)", "cells_in_the_ending": 1, "outer_planes_before_relaxing": "Be, O₂ at 0.4 Å, BeAl₂O₂ at 0.9 Å, O₂ at 1.5 Å (the cut goes through a plane of Be₂O₂, and leaves it partly filled, with Be)", "on_the_relaxed_bare_face": "each element's outermost atom lies at a depth of 0.0 Å for Be, 0.2 Å for O and 0.8 Å for Al", "hse06_gap_eV": 8.41, "r2scan_rvv10_gap_without_spin_orbit_coupling_eV": 7.38, "spin_orbit_coupling_included": false, "bare_ionisation_energy_eV": 8.28, "bare_electron_affinity_eV": -0.13}, "film": {"formula": "SiC", "space_group": "P6_3mc (4H)", "lattice_lengths_A": [3.074, 3.074, 10.063], "face": "(11-20)", "cells_in_the_ending": 1, "outer_planes_before_relaxing": "Si₄C₄, Si₄C₄ at 1.5 Å", "on_the_relaxed_bare_face": "each element's outermost atom lies at a depth of 0.0 Å for C and 0.2 Å for Si", "note": "The lattice lengths are the unstrained crystal's, and the bare levels the strained film's.", "hse06_gap_eV": 3.14, "r2scan_rvv10_gap_without_spin_orbit_coupling_eV": 2.57, "spin_orbit_coupling_included": false, "bare_ionisation_energy_eV": 6.79, "bare_electron_affinity_eV": 3.65}, "fit": "1 cell of SiC(11-20) on 1 of BeAl₂O₄(101), with [1-100] along [010], in 56.6 Å² and 236 atoms; the film is strained by +3.0% and +2.6% in the plane and −0.8% along its normal", "values": {"valence_offset_eV": 1.81, "conduction_offset_eV": -3.45, "work_of_separation_J_per_m2": 2.01, "shortest_distance_across_A": 1.68, "interface_dipole_eV": 0.32, "alignment": "straddling (type I), with the lower conduction edge in SiC and the higher valence edge in SiC"}, "standard_errors": {}, "definitions": {"valence_offset_eV": "The film's valence edge less the substrate's.", "conduction_offset_eV": "The film's conduction edge less the substrate's.", "work_of_separation_J_per_m2": "The energy to part the interface into two relaxed slabs, with the film still strained.", "shortest_distance_across_A": "The shortest distance between an atom of the substrate and one of the film.", "interface_dipole_eV": "How far joining raises the film's levels against the substrate's, from where a common vacuum level puts them."}, "search": ["the learned potential PET-MAD, with D3's dispersion, relaxed 32 placings, and has a work of separation of 2.01 J/m² for this one", "BeAl₂O₄ ends, before relaxing and in one cell of its face, in Be, O₂ at 0.4 Å, BeAl₂O₂ at 0.9 Å, O₂ at 1.5 Å (the cut goes through a plane of Be₂O₂, and leaves it partly filled, with Be)", "SiC ends, before relaxing and in one cell of its face, in Si₄C₄, Si₄C₄ at 1.5 Å"], "other_endings": [], "bonding": "shortest distance across 1.68 Å (Si–O, the film's atom first); contacts within 1.17 times their covalent radii and 0.7 Å of both atoms' shortest: Si–O 3.5 per nm² at 1.68–1.73 Å, C–Be 1.8 per nm² at 1.83 Å, C–Al 3.5 per nm² at 2.10–2.11 Å", "structure": {"cell_A": [[5.46, 0.0, 0.0], [0.0, 10.364, 0.0], [0.0, 0.0, 51.2]], "symbols": "Be O O Be O O Al Al O O O O Al Al Al Al O O O O Al Al O O Be O O Be Be O O Be O O Al Al O O O O Al Al Al Al O O O O Al Al O O Be O O Be Be O O Be O O Al Al O O O O Al Al Al Al O O O O Al Al O O Be O O Be Be O O Be O O Al Al O O O O Al Al Al Al O O O O Al Al O O Be O O Be Be O O Be O O Al Al O O O O Al Al Al Al O O O O Al Al O O Be O O Be Si Si Si Si C C C C Si Si Si Si C C C C Si Si Si Si C C C C Si Si Si Si C C C C Si Si Si Si C C C C Si Si Si Si C C C C Si Si Si Si C C C C Si Si Si Si C C C C Si Si Si Si C C C C Si Si Si Si C C C C Si Si Si Si C C C C Si Si Si Si C C C C", "substrate_atoms": 140, "positions_from_the_learned_potential_A": [[4.09, 2.98, 6.69], [5.31, 3.82, 7.02], [2.88, 3.82, 7.02], [1.36, 6.55, 7.42], [1.36, 8.08, 7.38], [4.09, 8.64, 7.44], [4.1, 10.34, 7.96], [4.09, 5.04, 7.77], [4.1, 1.71, 7.69], [1.36, 1.67, 8.22], [0.03, 6.17, 8.19], [2.7, 6.17, 8.19], [0.07, 2.84, 8.6], [5.45, 8.07, 8.57], [2.74, 8.07, 8.57], [2.66, 2.84, 8.6], [5.39, 9.92, 9.15], [2.8, 9.92, 9.15], [4.09, 3.92, 9.23], [1.37, 3.94, 9.45], [1.36, 0.6, 9.77], [1.36, 5.74, 9.84], [1.36, 7.64, 9.87], [4.1, 7.92, 9.95], [4.1, 9.53, 10.15], [0.07, 1.96, 10.37], [2.66, 1.96, 10.37], [4.1, 4.65, 10.61], [1.37, 2.9, 10.77], [5.37, 5.62, 11.0], [2.82, 5.62, 10.99], [1.36, 8.31, 11.3], [1.36, 9.99, 11.39], [4.1, 10.26, 11.49], [4.1, 1.85, 11.56], [4.09, 7.04, 11.6], [4.1, 3.67, 11.92], [1.37, 3.56, 12.2], [0.08, 8.04, 12.31], [2.65, 8.04, 12.31], [0.0, 4.72, 12.69], [0.0, 9.91, 12.69], [2.73, 9.91, 12.69], [2.73, 4.72, 12.69], [5.38, 1.41, 13.06], [2.81, 1.41, 13.06], [4.1, 5.89, 13.18], [1.37, 5.78, 13.45], [1.37, 2.4, 13.75], [1.37, 7.6, 13.79], [1.37, 9.54, 13.9], [4.1, 9.82, 13.99], [4.1, 1.15, 14.05], [0.08, 3.82, 14.36], [2.65, 3.82, 14.36], [4.1, 6.58, 14.57], [1.37, 4.75, 14.79], [5.38, 7.51, 15.0], [2.81, 7.51, 15.0], [1.37, 10.18, 15.32], [1.37, 1.5, 15.38], [4.1, 1.79, 15.47], [4.1, 3.72, 15.57], [4.1, 8.93, 15.61], [4.1, 5.55, 15.92], [1.37, 5.44, 16.19], [0.08, 9.92, 16.31], [2.65, 9.92, 16.31], [0.0, 6.6, 16.68], [0.0, 1.42, 16.68], [2.73, 1.42, 16.68], [2.73, 6.6, 16.68], [5.38, 3.29, 17.05], [2.81, 3.29, 17.05], [4.1, 7.77, 17.17], [1.37, 7.66, 17.44], [1.37, 4.28, 17.75], [1.37, 9.48, 17.79], [1.37, 1.06, 17.89], [4.1, 1.34, 17.98], [4.1, 3.03, 18.04], [0.08, 5.7, 18.36], [2.65, 5.7, 18.36], [4.1, 8.46, 18.57], [1.37, 6.63, 18.78], [5.38, 9.39, 19.0], [2.81, 9.39, 19.0], [1.37, 1.7, 19.31], [1.37, 3.39, 19.37], [4.1, 3.67, 19.46], [4.1, 5.6, 19.56], [4.1, 0.44, 19.6], [4.1, 7.43, 19.91], [1.37, 7.32, 20.18], [0.08, 1.43, 20.3], [2.65, 1.43, 20.3], [0.0, 8.48, 20.67], [0.0, 3.3, 20.67], [2.73, 3.3, 20.67], [2.73, 8.48, 20.67], [5.38, 5.17, 21.05], [2.81, 5.17, 21.05], [4.1, 9.65, 21.16], [1.37, 9.54, 21.44], [1.37, 6.17, 21.75], [1.36, 1.0, 21.77], [1.36, 2.95, 21.88], [4.09, 3.23, 22.0], [4.1, 4.91, 22.02], [0.09, 7.56, 22.36], [2.63, 7.58, 22.39], [4.12, 10.34, 22.55], [1.34, 8.51, 22.78], [5.36, 0.93, 22.96], [2.82, 0.9, 22.92], [1.37, 3.6, 23.28], [1.39, 5.27, 23.4], [4.12, 5.6, 23.41], [4.12, 7.5, 23.59], [4.06, 2.29, 23.63], [4.13, 9.31, 23.84], [1.28, 9.16, 24.21], [0.09, 3.32, 24.29], [2.6, 3.3, 24.32], [0.0, 0.08, 24.69], [0.01, 5.2, 24.64], [2.79, 5.14, 24.68], [2.68, 0.01, 24.56], [5.45, 7.04, 25.18], [2.92, 6.94, 25.18], [4.03, 1.14, 25.17], [1.39, 1.12, 25.19], [1.61, 8.05, 25.74], [1.26, 2.79, 25.6], [1.4, 4.9, 26.0], [4.14, 4.88, 25.79], [4.22, 6.4, 26.15], [5.39, 10.07, 26.59], [2.86, 9.35, 26.04], [3.81, 0.08, 26.61], [4.02, 10.02, 44.29], [3.7, 4.83, 44.29], [2.28, 7.44, 44.27], [5.44, 2.26, 44.27], [3.83, 8.27, 44.51], [3.89, 3.09, 44.51], [2.14, 5.69, 44.43], [0.12, 0.51, 44.43], [1.13, 10.15, 43.06], [1.13, 4.96, 43.06], [4.8, 7.56, 43.09], [2.92, 2.37, 43.09], [1.12, 8.23, 43.06], [1.14, 3.05, 43.05], [4.83, 5.63, 43.05], [2.9, 0.45, 43.06], [3.86, 10.14, 41.48], [3.87, 4.96, 41.48], [2.06, 7.54, 41.48], [0.2, 2.36, 41.48], [3.87, 8.2, 41.51], [3.85, 3.02, 41.51], [2.06, 5.6, 41.49], [0.21, 0.42, 41.49], [1.12, 10.14, 39.97], [1.14, 4.95, 39.97], [4.78, 7.55, 39.98], [2.94, 2.37, 39.98], [1.13, 8.2, 39.97], [1.13, 3.02, 39.97], [4.8, 5.61, 39.98], [2.93, 0.43, 39.98], [3.85, 10.14, 38.45], [3.87, 4.95, 38.45], [2.06, 7.54, 38.45], [0.21, 2.36, 38.45], [3.86, 8.2, 38.45], [3.86, 3.02, 38.45], [2.06, 5.6, 38.45], [0.2, 0.42, 38.45], [1.12, 10.14, 36.93], [1.14, 4.95, 36.93], [4.79, 7.54, 36.93], [2.94, 2.36, 36.93], [1.13, 8.2, 36.93], [1.13, 3.02, 36.93], [4.79, 5.6, 36.93], [2.93, 0.42, 36.93], [3.85, 10.14, 35.4], [3.87, 4.95, 35.4], [2.06, 7.54, 35.4], [0.21, 2.36, 35.4], [3.86, 8.2, 35.4], [3.86, 3.02, 35.4], [2.06, 5.6, 35.4], [0.2, 0.42, 35.4], [1.12, 10.14, 33.88], [1.14, 4.95, 33.88], [4.79, 7.54, 33.88], [2.94, 2.36, 33.88], [1.13, 8.2, 33.88], [1.13, 3.02, 33.88], [4.79, 5.6, 33.88], [2.93, 0.42, 33.88], [3.85, 10.14, 32.38], [3.87, 4.96, 32.35], [2.05, 7.54, 32.35], [0.21, 2.36, 32.34], [3.86, 8.2, 32.37], [3.87, 3.03, 32.36], [2.06, 5.59, 32.32], [0.19, 0.42, 32.36], [1.11, 10.14, 30.83], [1.14, 4.95, 30.77], [4.8, 7.54, 30.88], [2.94, 2.37, 30.87], [1.15, 8.19, 30.81], [1.12, 3.01, 30.78], [4.79, 5.6, 30.84], [2.91, 0.43, 30.89], [3.81, 10.17, 29.36], [3.87, 5.0, 29.27], [2.11, 7.52, 29.26], [0.18, 2.32, 29.23], [3.85, 8.26, 29.35], [3.89, 3.07, 29.28], [2.08, 5.58, 29.19], [0.15, 0.41, 29.31], [1.08, 10.04, 27.81], [1.04, 4.89, 27.68], [5.05, 7.53, 28.17], [2.7, 2.28, 28.14], [1.21, 8.19, 27.8], [1.11, 3.02, 27.69], [4.9, 5.8, 27.96], [2.78, 0.54, 28.0]], "relaxed_positions_A": [[4.09, 2.98, 6.69], [5.31, 3.82, 7.02], [2.88, 3.82, 7.02], [1.36, 6.55, 7.42], [1.36, 8.08, 7.38], [4.09, 8.64, 7.44], [4.1, 10.34, 7.96], [4.09, 5.04, 7.77], [4.1, 1.71, 7.69], [1.36, 1.67, 8.22], [0.03, 6.17, 8.19], [2.7, 6.17, 8.19], [0.07, 2.84, 8.6], [5.45, 8.07, 8.57], [2.74, 8.07, 8.57], [2.66, 2.84, 8.6], [5.39, 9.92, 9.15], [2.8, 9.92, 9.15], [4.09, 3.92, 9.23], [1.37, 3.94, 9.45], [1.36, 0.6, 9.77], [1.36, 5.74, 9.84], [1.36, 7.64, 9.87], [4.1, 7.92, 9.95], [4.1, 9.53, 10.15], [0.07, 1.96, 10.37], [2.66, 1.96, 10.37], [4.1, 4.65, 10.61], [1.37, 2.9, 10.77], [5.37, 5.62, 11.0], [2.82, 5.62, 10.99], [1.36, 8.31, 11.3], [1.36, 9.99, 11.39], [4.1, 10.26, 11.49], [4.1, 1.85, 11.56], [4.09, 7.04, 11.6], [4.1, 3.67, 11.92], [1.37, 3.56, 12.2], [0.08, 8.04, 12.31], [2.65, 8.04, 12.31], [0.0, 4.72, 12.69], [0.0, 9.91, 12.69], [2.73, 9.91, 12.69], [2.73, 4.72, 12.69], [5.38, 1.41, 13.06], [2.81, 1.41, 13.06], [4.1, 5.89, 13.18], [1.37, 5.78, 13.45], [1.37, 2.4, 13.75], [1.37, 7.6, 13.79], [1.37, 9.54, 13.9], [4.1, 9.82, 13.99], [4.1, 1.15, 14.05], [0.08, 3.82, 14.36], [2.65, 3.82, 14.36], [4.1, 6.58, 14.57], [1.37, 4.75, 14.79], [5.38, 7.51, 15.0], [2.81, 7.51, 15.0], [1.37, 10.18, 15.32], [1.37, 1.5, 15.38], [4.1, 1.79, 15.47], [4.1, 3.72, 15.57], [4.1, 8.93, 15.61], [4.1, 5.55, 15.92], [1.37, 5.44, 16.19], [0.08, 9.92, 16.31], [2.65, 9.92, 16.31], [0.0, 6.6, 16.68], [0.0, 1.42, 16.68], [2.73, 1.42, 16.68], [2.73, 6.6, 16.68], [5.38, 3.29, 17.05], [2.81, 3.29, 17.05], [4.1, 7.77, 17.17], [1.37, 7.66, 17.44], [1.37, 4.28, 17.75], [1.37, 9.48, 17.79], [1.37, 1.06, 17.89], [4.1, 1.34, 17.98], [4.1, 3.03, 18.04], [0.08, 5.7, 18.36], [2.65, 5.7, 18.36], [4.1, 8.46, 18.57], [1.37, 6.63, 18.78], [5.38, 9.39, 19.0], [2.81, 9.39, 19.0], [1.37, 1.7, 19.31], [1.37, 3.39, 19.37], [4.1, 3.67, 19.46], [4.1, 5.6, 19.56], [4.1, 0.44, 19.6], [4.1, 7.43, 19.91], [1.37, 7.32, 20.18], [0.08, 1.43, 20.3], [2.65, 1.43, 20.3], [0.0, 8.48, 20.67], [0.0, 3.3, 20.67], [2.73, 3.3, 20.67], [2.73, 8.48, 20.67], [5.38, 5.17, 21.05], [2.81, 5.17, 21.05], [4.1, 9.65, 21.16], [1.37, 9.54, 21.44], [1.37, 6.17, 21.75], [1.35, 1.0, 21.77], [1.36, 2.95, 21.89], [4.09, 3.23, 22.0], [4.1, 4.92, 22.03], [0.09, 7.56, 22.36], [2.64, 7.58, 22.38], [4.12, 10.34, 22.55], [1.34, 8.51, 22.78], [5.36, 0.93, 22.97], [2.82, 0.9, 22.92], [1.37, 3.59, 23.29], [1.39, 5.26, 23.4], [4.12, 5.59, 23.42], [4.12, 7.5, 23.59], [4.06, 2.3, 23.63], [4.12, 9.32, 23.84], [1.28, 9.17, 24.21], [0.08, 3.33, 24.3], [2.61, 3.31, 24.33], [0.0, 0.08, 24.69], [0.01, 5.2, 24.65], [2.79, 5.15, 24.69], [2.67, 0.02, 24.56], [5.45, 7.05, 25.18], [2.91, 6.96, 25.16], [4.03, 1.14, 25.17], [1.38, 1.13, 25.19], [1.61, 8.06, 25.74], [1.25, 2.79, 25.62], [1.4, 4.89, 26.0], [4.14, 4.92, 25.82], [4.21, 6.45, 26.13], [5.38, 10.05, 26.6], [2.84, 9.38, 26.05], [3.82, 0.09, 26.61], [4.03, 9.99, 44.32], [3.71, 4.81, 44.32], [2.29, 7.41, 44.3], [5.45, 2.24, 44.3], [3.84, 8.24, 44.54], [3.9, 3.06, 44.54], [2.15, 5.66, 44.46], [0.13, 0.48, 44.46], [1.14, 10.12, 43.09], [1.14, 4.94, 43.09], [4.81, 7.53, 43.12], [2.93, 2.35, 43.12], [1.12, 8.2, 43.08], [1.15, 3.02, 43.08], [4.84, 5.61, 43.08], [2.91, 0.42, 43.09], [3.87, 10.11, 41.51], [3.88, 4.93, 41.51], [2.07, 7.52, 41.51], [0.21, 2.34, 41.51], [3.88, 8.18, 41.54], [3.86, 2.99, 41.54], [2.07, 5.58, 41.52], [0.22, 0.4, 41.52], [1.13, 10.11, 40.0], [1.15, 4.93, 40.0], [4.79, 7.52, 40.01], [2.95, 2.34, 40.01], [1.14, 8.18, 40.0], [1.14, 3.0, 40.0], [4.81, 5.58, 40.01], [2.94, 0.4, 40.01], [3.86, 10.11, 38.48], [3.88, 4.93, 38.48], [2.06, 7.52, 38.48], [0.22, 2.33, 38.48], [3.87, 8.17, 38.48], [3.87, 2.99, 38.48], [2.07, 5.58, 38.48], [0.21, 0.39, 38.48], [1.13, 10.11, 36.96], [1.15, 4.93, 36.96], [4.79, 7.52, 36.96], [2.95, 2.33, 36.96], [1.14, 8.17, 36.96], [1.14, 2.99, 36.96], [4.8, 5.58, 36.96], [2.94, 0.39, 36.96], [3.86, 10.11, 35.43], [3.88, 4.93, 35.43], [2.06, 7.52, 35.43], [0.22, 2.33, 35.43], [3.87, 8.17, 35.43], [3.87, 2.99, 35.43], [2.07, 5.58, 35.43], [0.21, 0.39, 35.43], [1.13, 10.11, 33.91], [1.15, 4.93, 33.9], [4.79, 7.52, 33.9], [2.95, 2.33, 33.91], [1.14, 8.17, 33.91], [1.14, 2.99, 33.91], [4.8, 5.58, 33.9], [2.94, 0.39, 33.91], [3.86, 10.11, 32.4], [3.88, 4.93, 32.38], [2.06, 7.52, 32.37], [0.22, 2.34, 32.36], [3.87, 8.18, 32.39], [3.88, 3.0, 32.38], [2.07, 5.57, 32.35], [0.2, 0.39, 32.38], [1.12, 10.11, 30.85], [1.15, 4.93, 30.79], [4.8, 7.52, 30.89], [2.94, 2.34, 30.88], [1.16, 8.16, 30.84], [1.13, 2.99, 30.8], [4.8, 5.58, 30.86], [2.92, 0.41, 30.92], [3.82, 10.15, 29.38], [3.88, 4.98, 29.3], [2.1, 7.5, 29.27], [0.2, 2.3, 29.25], [3.85, 8.24, 29.37], [3.91, 3.05, 29.3], [2.09, 5.56, 29.21], [0.15, 0.39, 29.32], [1.09, 10.03, 27.81], [1.06, 4.87, 27.69], [5.04, 7.51, 28.17], [2.73, 2.27, 28.14], [1.21, 8.18, 27.81], [1.12, 3.01, 27.71], [4.92, 5.78, 28.0], [2.77, 0.53, 28.04]], "largest_force_eV_per_A": 0.07}, "notes_on_the_results": {"warnings": ["BeAl₂O₄'s bare levels, and so the dipole, are those of its partly filled plane, and may be far from a real surface's. So may the line-up, where the crystals hardly bond.", "The joined cell has rearranged, moving an atom of Be in BeAl₂O₄ by 2.5 Å, and another search could end elsewhere.", "Alone, the slab of BeAl₂O₄ has rearranged, moving an atom of Be by 2.8 Å. Its bare levels are that slab's, and the work is measured against it."]}, "run_times": ["structure search with the learned potential PET-MAD and D3 (236 atoms): 1,256 s on 16 vCPUs (AMD EPYC).", "r²SCAN+rVV10 potentials and edges of a bulk crystal in our DFT code, 2 runs (8 to 28 atoms): 4 to 9 s each on 16 vCPUs (AMD EPYC).", "HSE06 band edges of a bulk crystal in our DFT code, 2 runs (8 to 28 atoms): 6 to 11 s each on 16 vCPUs (AMD EPYC).", "r²SCAN+rVV10 relaxation of a slab in our DFT code, 3 runs (96 to 236 atoms): 56 to 799 s each on 16 vCPUs (AMD EPYC, Intel Xeon).", "r²SCAN+rVV10 single point of a slab in our DFT code, 3 runs (96 to 236 atoms): 26 to 108 s each on 16 vCPUs (AMD EPYC, Intel Xeon)."]}